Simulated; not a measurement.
{"formula": "La3GaCrS7", "space_group": "P6_3", "property": "lattice thermal conductivity", "of": {"temperature_K": 300}, "method": {"name": "harmonic phonons by finite displacements in r²SCAN", "program": "Our DFT code for the forces and phonopy 4.13 for the interpolation, with our own scripts for the force constants and sums", "known_error": "In our tests of r²SCAN, 11 of 136 crystals with a measured structure had an imaginary mode, and in 7 crystals whose lowest mode was at 20i to 73i cm⁻¹, VASP's lay within 9 cm⁻¹ of it."}, "notes": ["Its magnetic state has less symmetry than its space group, as has any distortion that comes with it, which can split modes, and where it makes two kinds of one named point, the softer is listed.", "The remaining notes are on the crystal's structure and ground state.", "r²SCAN can choose the wrong magnetic order, or give one to a crystal that really has none."], "caution": "Some of these results are doubtful; see the notes after them.", "values": {"conductivity_W_per_m_K": null}, "structure": {"cell": {"a": 10.251, "c": 6.046}, "sites": [["La", "6c", 0.1391, 0.3739, 0], ["Ga", "2b", "1/3", "2/3", 0.4188], ["Cr", "2a", 0, 0, 0.2884], ["S", "2b", "1/3", "2/3", 0.7878], ["S", "6c", 0.0858, 0.228, 0.539], ["S", "6c", 0.1, 0.5825, 0.2719]], "relaxed_in": "r²SCAN", "starting_structure": "a guess, made by putting other elements into another crystal's structure, and relaxing or resizing it with learned potentials"}, "ground_state": {"method": "r²SCAN", "program": "our DFT code", "energy_above_hull_meV_per_atom": 0, "magnetic_order": "antiferromagnetic"}, "notes_on_the_results": {"notes": ["Those differ slightly, which adds to the error of any difference between the runs, and can by itself fail a check.", "No conductivity was calculated, since the Boltzmann equation needs every phonon to be real.", "There are imaginary modes at 4 of the 4 wavevectors that were calculated. The lowest calculated mode is 210i cm⁻¹ at M. It has 99% of its kinetic energy on S, and moves the atoms mostly along c. S moves furthest. So the crystal would distort at 0 K, unless zero-point motion prevents it. Heat can make such a structure stable, which harmonic phonons can't show.", "In a magnet with a gap, an imaginary mode of over half the spectrum's highest frequency may mean that the electrons' calculated state is itself unstable, or nearly so, to another order of charges or orbitals. Its size may then be far off, and it needn't show that the real crystal distorts.", "The remaining notes are on the crystal's structure and ground state.", "In its magnetic order, a distortion shifts atoms by up to 0.01 Å, which is averaged out in the structure that is given.", "Without a U, the gap in r²SCAN of a compound with moments on an open d shell can be several times too narrow."]}, "run_times": {"this_property": ["Our DFT code, r²SCAN single point, 130 runs (spin-polarised): from 70 s (48 atoms, 4×4×4 k-mesh) to 6.8 min (96 atoms, 32 k-points) on 16 vCPUs, summing to 9.0 h.", "Our DFT code, r²SCAN single point, 90 runs (96 atoms, 32 k-points, spin-polarised): 2.9 to 4.2 min each on 32 vCPUs (AMD EPYC), summing to 5.0 h.", "Our DFT code, PBEsol+U single point (48 atoms, 12 k-points, spin-polarised): 35 s on 16 vCPUs (AMD EPYC).", "Our DFT code, PBEsol+U search for the lowest filling of the orbitals (48 atoms, 3 k-points, spin-polarised, light settings): 11 min on 16 vCPUs (AMD EPYC).", "Our DFT code, PBEsol+U search for the lowest filling of the orbitals (48 atoms, 4 k-points, spin-polarised, light settings): 8.2 min on 4 vCPUs (AMD EPYC).", "Our DFT code, PBEsol+U single point, 9 runs (48 atoms, spin-polarised): from 31 s to 3.5 min (both of those: 12 k-points) on 16 vCPUs (AMD EPYC), summing to 17 min.", "Our DFT code, PBEsol+U relaxation, 2 runs (48 atoms, spin-polarised): 94 s (18 k-points, 7 steps) and 3.2 min (3×3×3 k-mesh, 6 steps) on 16 vCPUs (AMD EPYC).", "Our DFT code, PBEsol+U single point with band energies, 2 runs (48 atoms, 48 k-points, spin-polarised): 4.0 min (bands at 53 k-points) and 7.1 min (bands at 106 k-points) on 16 vCPUs (AMD EPYC).", "Our DFT code, PBEsol+U DFPT permittivity and Born charges with their ground state (48 atoms, 3×3×3 k-mesh, further k-points of its own for the field's response, spin-polarised): 12 min on 16 vCPUs (AMD EPYC).", "phonopy, phonon spectrum and thermal properties from given force constants (24 atoms): 9 s on 4 vCPUs (AMD EPYC).", "phonopy, phonon density of states from given force constants (24 atoms): 4 s on 4 vCPUs (AMD EPYC).", "Together these used 319 vCPU-hours."]}}